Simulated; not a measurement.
{"subject": "Diffusion of W's own atoms along the coherent interface of W(001) with TiN(001)", "series": ["Solutes and the host's own atoms diffusing along the coherent interface of W(001) with TiN(001), in which the moving element changes", "Diffusion of the host's own atoms along interfaces of W (bcc), in which the liner or cap changes"], "method": "Plane-wave PAW r²SCAN, at a cutoff of 510 eV, with no spin–orbit coupling, zero-point energy, tunnelling or entropy. The periodic cell has 136 sites and one defect, 9.0 Å from its images. Its size is fixed, as are the atoms at its second interface, 15.0 Å away through the W and 8.7 Å on the other side. The perfect crystal's cell has 128 sites, and meshes that are about as dense. A learned potential proposed the defect's forms and the hops between them, some of several atoms at once, from 4.5 Å into the W, where heights are negative, to 1.0 Å beyond the interface. An optimiser of ours then relaxed on r²SCAN's forces the forms that might be lowest, and the forms and saddles of the lowest routes, aiming at 0.03 eV/Å, on 5 k-points and with a Gaussian smearing of 0.25 eV. Those runs had no spin. Hops in which atoms pass from site to site in a ring round the cell were left out. Each relaxed hop was traced from end to end, in steps that move no atom by more than about 1 Å, so a short one may have no points but its ends and its top. No frequencies were calculated. Each energy is a single point on 32 k-points, with a search for lower electronic states, extrapolated from a smearing of 0.15 eV. There the program solves a few k-points and interpolates to the rest, and the search's trials take a coarser mesh. The other methods are such single points on r²SCAN's deciding structures, on 32 k-points, scaled to their own volume of W: PBEsol (480 eV, lengths × 0.9952) and RPBE (480 eV, lengths × 1.0091). Lengths, charges and moments are r²SCAN's. A route is a chain of hops that carries the defect on without end, at least partly along the named direction, and its migration barrier is its highest point over that defect's lowest form. An activation energy adds the cost of forming that defect, with the host's atoms taken from or given to the perfect crystal.", "known_errors": "In random cases without a gap, a second search, twice as hard and on another potential, changed the easiest direction's value by 0.03 eV on average (2% of the mean value), and by over 0.1 eV in 4 of 32, and the other direction's by 0.02 eV on average (1% of the mean value), and by over 0.1 eV in 3 of 32. In tests, mostly of metals' grain boundaries, a new search in a cell of about twice the area changed the easiest direction's value by 0.15 eV on average (8% of the mean value), and by over 0.1 eV in 7 of 12, and the other direction's by 0.13 eV on average (6% of the mean value), and by over 0.1 eV in 3 of 11. One ordered boundary or interface at 0 K isn't a real one, which is more disordered and has many routes.", "lab_check": "This sort missed its lab check, of activation energies along wires' interfaces. Differences between liners or caps were off by 0.39 eV, or 128% of their measured size. Real liners and caps are often amorphous, and ours are crystals.", "clean_interface": {"method": "r²SCAN", "surface_cells_of_wire_and_partner": [1, 1], "angle_between_their_shortest_lattice_vectors_deg": 0.0, "wire_strain_percent": 0, "partner_principal_strains_percent": [5.9, 5.9], "wire_thickness_A": 15.0, "partner_thickness_A": 8.7, "wire_atoms_in_a_full_layer": 8, "wire_atoms_added_at_the_interface": 0, "wires_outer_layers": [{"atoms": 8, "spacing_from_the_partners_first_layer_A": 1.96}], "pairs_across_the_interface": {"W-N": {"shortest_A": 2.02, "within_2.8_A": {"pairs_per_nm2": 10.0, "mean_A": 2.02}}, "W-Ti": {"shortest_A": 2.93, "within_3.86_A": {"pairs_per_nm2": 49.8, "mean_A": 3.03}}}, "work_of_separation_J_m2": 5.52, "work_of_parting_one_layer_within_the_wire_J_m2": 8.36, "found_by": "learned potentials' searches over translations and the number of the wire's atoms, with the lowest forms relaxed in r²SCAN. The orientation and termination were chosen, and the interface was kept sharp."}, "in_the_perfect_crystal": [{"defect": "the W vacancy", "searched": {"PET-MAD": {"starts": 5, "forms": 1, "paths": 2}, "r²SCAN": {"forms": 1, "paths": 1}}, "forms": [{"form": "A", "emptiest_W_site_before_it_was_emptied": {"neighbours_A": {"W": [2.74, 2.74, 2.74, 2.74, 2.74, 2.74, 2.74, 2.74, 3.17, 3.17, 3.17, 3.17, 3.17, 3.17]}, "next_atom_beyond_those_A": 4.48, "Voronoi_volume_A3": 15.9}, "nearest_atom_to_that_site_now_A": 2.72, "over_the_lowest_form_eV": {"r²SCAN": 0.0}}], "formation_energy_eV": {"r²SCAN": 3.56, "PBEsol": 3.39, "RPBE": 3.18}, "main_hops": [{"hop": 1, "between_forms": ["A", "A"], "atoms_that_move_A": [["W", 2.7]], "W_at_the_top": {"neighbours_A": {"W": [2.67, 2.67, 2.67, 2.68, 2.68, 2.68]}, "next_atom_beyond_those_A": 3.37, "Voronoi_volume_A3": 19.6, "Bader_charge_e": 0.11}, "top_over_its_two_ends_eV": {"r²SCAN": [1.92, 1.92]}, "top_over_the_lowest_form_eV": {"r²SCAN": 1.92}}], "lowest_route_in_any_direction": {"hops_in_a_repeat": 1, "repeat_A": 2.74, "highest_hop": 1, "migration_barrier_eV": {"r²SCAN": 1.92, "PBEsol": 1.76, "RPBE": 1.69}}}, {"defect": "the W interstitial", "searched": {"PET-MAD": {"starts": 35, "forms": 3, "paths": 283}, "r²SCAN": {"forms": 3, "paths": 1, "further_tops_looked_at": 3}}, "forms": [{"form": "A", "W_atom_farthest_off_a_site": {"neighbours_A": {"W": [2.24, 2.29, 2.51, 2.64, 2.64, 2.77, 2.77]}, "next_atom_beyond_those_A": 3.02, "Voronoi_volume_A3": 14.1, "from_the_nearest_W_site_A": 1.12, "Bader_charge_e": -0.31}, "host_atoms_well_off_their_sites": 2, "over_the_lowest_form_eV": {"r²SCAN": 0.0}}, {"form": "B", "W_atom_farthest_off_a_site": {"neighbours_A": {"W": [2.23, 2.29, 2.51, 2.63, 2.64, 2.77, 2.78]}, "next_atom_beyond_those_A": 3.04, "Voronoi_volume_A3": 14.1, "from_the_nearest_W_site_A": 1.12, "Bader_charge_e": -0.31}, "host_atoms_well_off_their_sites": 2, "over_the_lowest_form_eV": {"r²SCAN": 0.0}}, {"form": "C", "W_atom_farthest_off_a_site": {"neighbours_A": {"W": [2.23, 2.29, 2.51, 2.63, 2.64, 2.76, 2.77]}, "next_atom_beyond_those_A": 3.02, "Voronoi_volume_A3": 14.1, "from_the_nearest_W_site_A": 1.12, "Bader_charge_e": -0.31}, "host_atoms_well_off_their_sites": 2, "over_the_lowest_form_eV": {"r²SCAN": 0.0}}], "formation_energy_eV": {"r²SCAN": 11.03, "PBEsol": 10.66, "RPBE": 10.24}, "main_hops": [{"hop": 1, "between_forms": ["C", "C"], "atoms_that_move_A": [["W", 1.17], ["W", 1.17], ["W", 0.89], ["W", 0.89]], "W_at_the_top": {"neighbours_A": {"W": [2.27, 2.27, 2.57, 2.57, 2.69, 2.71, 2.84, 2.84]}, "next_atom_beyond_those_A": 3.3, "Voronoi_volume_A3": 14.1, "Bader_charge_e": -0.35}, "top_over_its_two_ends_eV": {"r²SCAN": [0.07, 0.07]}, "top_over_the_lowest_form_eV": {"r²SCAN": 0.08}}], "lowest_route_in_any_direction": {"hops_in_a_repeat": 2, "repeat_A": 10.98, "highest_hop": 1, "migration_barrier_eV": {"r²SCAN": 0.08, "PBEsol": 0.04, "RPBE": 0.05}}}], "at_the_interface": [{"defect": "the W vacancy", "searched": {"PET-MAD": {"starts": 15, "forms": 3, "paths": 15}, "r²SCAN": {"forms": 3, "paths": 2, "further_tops_looked_at": 5}}, "forms": [{"form": "A", "emptiest_W_site_before_it_was_emptied": {"height_A": -0.98, "neighbours_A": {"N": [2.02]}, "next_atom_beyond_those_A": 2.69, "Voronoi_volume_A3": 15.2}, "nearest_atom_to_that_site_now_A": 2.02, "over_the_lowest_form_eV": {"r²SCAN": 0.0}}, {"form": "B", "emptiest_W_site_before_it_was_emptied": {"height_A": -4.1, "neighbours_A": {"W": [2.73, 2.73, 2.73, 2.73, 2.77, 2.77, 2.77, 2.77, 3.12, 3.16, 3.17, 3.17, 3.17, 3.17]}, "next_atom_beyond_those_A": 4.45, "Voronoi_volume_A3": 16.0}, "nearest_atom_to_that_site_now_A": 2.7, "over_the_lowest_form_eV": {"r²SCAN": 0.83}}, {"form": "C", "emptiest_W_site_before_it_was_emptied": {"height_A": -2.48, "neighbours_A": {"W": [2.69, 2.69, 2.69, 2.7, 2.77, 2.77, 2.77, 2.77, 3.17, 3.17, 3.17, 3.17, 3.19], "Ti": [3.4]}, "next_atom_beyond_those_A": 4.17, "Voronoi_volume_A3": 15.9}, "nearest_atom_to_that_site_now_A": 2.63, "over_the_lowest_form_eV": {"r²SCAN": 0.94}}], "formation_energy_eV": {"r²SCAN": 3.08, "PBEsol": 3.16, "RPBE": 2.77}, "main_hops": [{"hop": 1, "between_forms": ["A", "C"], "atoms_that_move_A": [["W", 2.59]], "W_at_the_top": {"height_A": -1.71, "neighbours_A": {"W": [2.62, 2.63, 2.68, 2.68, 2.68], "Ti": [2.87], "N": [2.96]}, "next_atom_beyond_those_A": 3.31, "Voronoi_volume_A3": 18.8, "Bader_charge_e": 0.03}, "top_over_its_two_ends_eV": {"r²SCAN": [2.58, 1.65]}, "top_over_the_lowest_form_eV": {"r²SCAN": 2.58}}], "lowest_route_along_[010]": {"hops_in_a_repeat": 2, "repeat_A": {"[010]": 3.17, "[-100]": 3.17}, "highest_hop": 1, "migration_barrier_eV": {"r²SCAN": 2.58, "PBEsol": 2.38, "RPBE": 2.35}}, "lowest_route_along_[-100]": {"hops_in_a_repeat": 2, "repeat_A": {"[010]": 3.17, "[-100]": 3.17}, "highest_hop": 1, "migration_barrier_eV": {"r²SCAN": 2.58, "PBEsol": 2.38, "RPBE": 2.35}}}, {"defect": "the W interstitial", "searched": {"PET-MAD": {"starts": 73, "forms": 5, "paths": 207}, "r²SCAN": {"forms": 3, "paths": 6, "further_tops_looked_at": 1}}, "forms": [{"form": "A", "W_atom_farthest_off_a_site": {"height_A": 0.33, "neighbours_A": {"N": [2.06, 2.06]}, "next_atom_beyond_those_A": 2.28, "Voronoi_volume_A3": 12.4, "from_the_nearest_W_site_A": 2.26, "Bader_charge_e": 0.36}, "host_atoms_well_off_their_sites": 2, "over_the_lowest_form_eV": {"r²SCAN": 0.0}}, {"form": "B", "W_atom_farthest_off_a_site": {"height_A": 1.35, "neighbours_A": {"N": [2.0, 2.0, 2.18, 2.47], "Ti": [2.21, 2.41]}, "next_atom_beyond_those_A": 2.64, "Voronoi_volume_A3": 10.2, "from_the_nearest_W_site_A": 2.83, "Bader_charge_e": 0.67}, "host_atoms_well_off_their_sites": 1, "over_the_lowest_form_eV": {"r²SCAN": 0.24}}, {"form": "C", "W_atom_farthest_off_a_site": {"height_A": 1.34, "neighbours_A": {"N": [1.99, 2.0, 2.16, 2.44], "Ti": [2.21, 2.41]}, "next_atom_beyond_those_A": 2.63, "Voronoi_volume_A3": 10.1, "from_the_nearest_W_site_A": 2.81, "Bader_charge_e": 0.7}, "host_atoms_well_off_their_sites": 1, "over_the_lowest_form_eV": {"r²SCAN": 0.28}}], "formation_energy_eV": {"r²SCAN": 7.5, "PBEsol": 7.08, "RPBE": 7.01}, "main_hops": [{"hop": 1, "between_forms": ["C", "C"], "atoms_that_move_A": [["W", 0.44]], "W_at_the_top": {"height_A": 1.31, "neighbours_A": {"N": [2.04, 2.04, 2.25, 2.33], "Ti": [2.26, 2.34]}, "next_atom_beyond_those_A": 2.64, "Voronoi_volume_A3": 10.1, "Bader_charge_e": 0.63}, "top": "A saddle that converged only to 0.16 eV/Å.", "top_over_its_two_ends_eV": {"r²SCAN": [0.08, 0.08]}, "top_over_the_lowest_form_eV": {"r²SCAN": 0.36}}, {"hop": 2, "between_forms": ["A", "A"], "atoms_that_move_A": [["W", 1.9], ["Ti", 1.33], ["Ti", 1.33]], "W_at_the_top": {"height_A": 1.08, "neighbours_A": {"N": [1.96, 1.96]}, "next_atom_beyond_those_A": 2.18, "Voronoi_volume_A3": 11.1, "Bader_charge_e": 0.58}, "top_over_its_two_ends_eV": {"r²SCAN": [0.77, 0.77]}, "top_over_the_lowest_form_eV": {"r²SCAN": 0.77}}, {"hop": 3, "between_forms": ["A", "C"], "atoms_that_move_A": [["W", 2.16], ["Ti", 1.56]], "W_at_the_top": {"height_A": -0.01, "neighbours_A": {"N": [2.07, 2.45, 2.47], "Ti": [2.18], "W": [2.39, 2.58, 2.6]}, "next_atom_beyond_those_A": 2.68, "Voronoi_volume_A3": 11.9, "Bader_charge_e": 0.19}, "top_over_its_two_ends_eV": {"r²SCAN": [1.36, 1.08]}, "top_over_the_lowest_form_eV": {"r²SCAN": 1.36}}], "lowest_route_along_[010]": {"hops_in_a_repeat": 4, "repeat_A": {"[010]": 3.17, "[-100]": 3.17}, "highest_hop": 3, "migration_barrier_eV": {"r²SCAN": 1.36, "PBEsol": 1.39, "RPBE": 1.28}}, "lowest_route_along_[-100]": {"hops_in_a_repeat": 4, "repeat_A": {"[010]": 3.17, "[-100]": 3.17}, "highest_hop": 3, "migration_barrier_eV": {"r²SCAN": 1.36, "PBEsol": 1.39, "RPBE": 1.28}}}], "result": {"in the perfect crystal": {"carried_in_r²SCAN_by": "the W vacancy", "activation_energy_eV": {"r²SCAN": 5.48, "PBEsol": 5.15, "RPBE": 4.88}}, "along [010]": {"carried_in_r²SCAN_by": "the W vacancy", "activation_energy_eV": {"r²SCAN": 5.66, "PBEsol": 5.54, "RPBE": 5.12}}, "along [-100]": {"carried_in_r²SCAN_by": "the W vacancy", "activation_energy_eV": {"r²SCAN": 5.66, "PBEsol": 5.54, "RPBE": 5.12}}, "easiest_direction_less_the_perfect_crystal_eV": {"r²SCAN": 0.18, "PBEsol": 0.39, "RPBE": 0.24}, "agreement": "The methods agree on the sign. In r²SCAN, PBEsol and RPBE the activation energy is higher along the interface. They span 0.21 eV, or 54% of the largest.", "log10_rates": {"about": "The common logarithm of (kT/h) exp(−E/kT), per second, with that activation energy as E. The prefactor is assumed, and entropies and correlation are left out, so it may be off by a few powers of ten.", "at_100_C": {"easiest direction": {"r²SCAN": -63.6, "PBEsol": -61.9, "RPBE": -56.3, "spread": 7.3}, "perfect crystal": {"r²SCAN": -61.1, "PBEsol": -56.7, "RPBE": -53.0, "spread": 8.1}}, "at_400_C": {"easiest direction": {"r²SCAN": -29.2, "PBEsol": -28.3, "RPBE": -25.2, "spread": 4.0}, "perfect crystal": {"r²SCAN": -27.9, "PBEsol": -25.4, "RPBE": -23.4, "spread": 4.5}}}}, "structures": {"of": "the W vacancy, at the interface, relaxed in r²SCAN", "cell_A": [[6.3378, 6.3378, 0.0], [-6.3378, 6.3378, 0.0], [0.0, 0.0, 23.6875]], "interface_at_z_A": 11.84, "symbols": "Ti N Ti N Ti N Ti N Ti N Ti N Ti N Ti N W W W W W W W W Ti N Ti N Ti N Ti N Ti N Ti N Ti N Ti N Ti N Ti N Ti N Ti N Ti N Ti N Ti N Ti N Ti N Ti N Ti N Ti N Ti N Ti N Ti N Ti N W W W W W W W W W W W W W W W W W W W W W W W W W W W W W W W W W W W W W W W W W W W W W W W W W W W W W W W W W W W W W W W", "lowest_form_A": [[1.67, 4.66, 19.01], [0.1, 3.07, 18.94], [1.5, 1.67, 19.01], [3.07, 3.27, 18.94], [-1.5, 7.83, 19.01], [-3.07, 6.24, 18.94], [-1.67, 4.84, 19.01], [-0.1, 6.44, 18.94], [4.84, 7.83, 19.01], [3.27, 6.24, 18.94], [4.66, 4.84, 19.01], [6.24, 6.44, 18.94], [1.67, 11.0, 19.01], [0.1, 9.41, 18.94], [1.5, 8.01, 19.01], [3.07, 9.6, 18.94], [-4.54, 7.7, 21.98], [1.37, 4.97, 21.98], [-1.37, 4.54, 21.98], [-1.8, 8.14, 21.98], [-1.37, 10.87, 21.98], [4.54, 8.14, 21.98], [1.8, 7.7, 21.98], [1.37, 11.31, 21.98], [-0.09, 3.25, 12.77], [1.57, 4.75, 12.86], [3.15, 3.17, 12.77], [1.58, 1.58, 12.86], [-3.08, 6.25, 12.76], [-1.59, 7.91, 12.86], [-0.1, 6.25, 12.77], [-1.58, 4.75, 12.88], [1.57, 4.75, 14.83], [-0.01, 3.18, 14.85], [1.59, 1.58, 14.82], [3.16, 3.17, 14.86], [-1.58, 7.92, 14.83], [-3.16, 6.32, 14.86], [-1.61, 4.77, 14.91], [-0.02, 6.33, 14.86], [-0.04, 3.2, 16.96], [1.55, 4.78, 16.96], [-3.13, 9.46, 16.96], [-4.73, 7.9, 16.97], [-3.22, 6.38, 16.96], [-1.62, 7.95, 16.97], [0.04, 6.29, 16.95], [-1.55, 4.72, 16.99], [3.16, 6.34, 12.77], [4.75, 7.94, 12.86], [6.34, 6.36, 12.77], [4.75, 4.76, 12.87], [0.02, 9.49, 12.77], [1.6, 11.09, 12.86], [3.26, 9.6, 12.77], [1.58, 7.92, 12.86], [4.76, 7.93, 14.83], [3.17, 6.34, 14.86], [4.75, 4.76, 14.83], [6.34, 6.35, 14.86], [1.59, 11.09, 14.83], [0.01, 9.5, 14.86], [1.58, 7.92, 14.82], [3.17, 9.52, 14.85], [3.12, 6.38, 16.96], [4.72, 7.95, 16.96], [0.05, 12.63, 16.96], [-1.55, 11.06, 16.96], [-0.04, 9.55, 16.96], [1.55, 11.12, 16.97], [3.21, 9.46, 16.96], [1.61, 7.89, 16.97], [3.14, 3.2, 23.52], [0.03, 3.14, 23.52], [-0.03, 6.37, 23.52], [-3.14, 6.3, 23.52], [-4.75, 7.92, 1.43], [1.58, 4.76, 1.42], [-1.58, 4.75, 1.43], [-1.59, 7.93, 1.42], [3.17, 3.17, 3.01], [0.0, 3.17, 3.01], [-0.0, 6.34, 3.01], [-3.17, 6.34, 3.01], [-1.58, 4.75, 4.61], [-1.59, 7.92, 4.59], [-4.75, 7.92, 4.6], [1.58, 4.76, 4.59], [-0.0, 6.33, 6.19], [-3.17, 6.33, 6.19], [3.16, 3.17, 6.18], [-0.0, 3.17, 6.19], [-1.59, 4.75, 7.79], [-1.58, 7.91, 7.75], [1.58, 1.58, 7.76], [1.57, 4.75, 7.75], [-0.02, 6.32, 9.4], [-3.15, 6.32, 9.39], [3.17, 3.17, 9.36], [-0.02, 3.19, 9.4], [-1.58, 7.94, 10.84], [1.58, 1.58, 10.86], [1.6, 4.75, 10.84], [6.3, 6.37, 23.52], [3.2, 6.3, 23.52], [3.14, 9.54, 23.52], [0.03, 9.47, 23.52], [-1.58, 11.08, 1.43], [4.74, 7.93, 1.42], [1.59, 7.92, 1.43], [1.58, 11.1, 1.42], [6.34, 6.34, 3.01], [3.17, 6.34, 3.01], [3.17, 9.51, 3.01], [-0.0, 9.51, 3.01], [1.58, 7.92, 4.6], [1.58, 11.09, 4.59], [-1.58, 11.09, 4.59], [4.75, 7.92, 4.59], [3.17, 9.51, 6.19], [0.0, 9.5, 6.18], [6.34, 6.34, 6.18], [3.17, 6.34, 6.18], [1.58, 7.92, 7.76], [1.6, 11.09, 7.75], [4.75, 4.75, 7.74], [4.75, 7.93, 7.75], [3.19, 9.52, 9.4], [-0.0, 9.51, 9.36], [6.34, 6.33, 9.36], [3.17, 6.34, 9.36], [1.58, 7.92, 10.86], [1.57, 11.09, 10.84], [4.75, 4.75, 10.86], [4.75, 7.9, 10.84]], "top_of_the_easiest_route_A": [[1.67, 4.66, 19.01], [0.1, 3.07, 18.94], [1.5, 1.67, 19.01], [3.07, 3.27, 18.94], [-1.5, 7.83, 19.01], [-3.07, 6.24, 18.94], [-1.67, 4.84, 19.01], [-0.1, 6.44, 18.94], [4.84, 7.83, 19.01], [3.27, 6.24, 18.94], [4.66, 4.84, 19.01], [6.24, 6.44, 18.94], [1.67, 11.0, 19.01], [0.1, 9.41, 18.94], [1.5, 8.01, 19.01], [3.07, 9.6, 18.94], [-4.54, 7.7, 21.98], [1.37, 4.97, 21.98], [-1.37, 4.54, 21.98], [-1.8, 8.14, 21.98], [-1.37, 10.87, 21.98], [4.54, 8.14, 21.98], [1.8, 7.7, 21.98], [1.37, 11.31, 21.98], [-0.08, 3.27, 12.73], [1.6, 4.76, 12.88], [3.15, 3.17, 12.79], [1.59, 1.58, 12.87], [-3.06, 6.25, 12.72], [-1.58, 7.94, 12.88], [-0.02, 6.32, 12.8], [-1.58, 4.75, 12.86], [1.6, 4.72, 14.85], [0.0, 3.18, 14.85], [1.59, 1.58, 14.82], [3.16, 3.18, 14.87], [-1.6, 7.94, 14.85], [-3.14, 6.33, 14.85], [-1.6, 4.79, 14.9], [-0.01, 6.34, 14.87], [-0.04, 3.21, 16.96], [1.56, 4.78, 16.97], [-3.14, 9.46, 16.96], [-4.72, 7.9, 16.97], [-3.22, 6.38, 16.96], [-1.62, 7.96, 16.97], [0.06, 6.3, 16.95], [-1.55, 4.72, 16.98], [3.17, 6.35, 12.77], [4.76, 7.95, 12.85], [6.34, 6.36, 12.76], [4.76, 4.76, 12.87], [0.03, 9.5, 12.77], [1.61, 11.1, 12.85], [3.24, 9.58, 12.76], [1.59, 7.93, 12.84], [4.77, 7.94, 14.83], [3.18, 6.35, 14.86], [4.76, 4.77, 14.84], [6.34, 6.35, 14.86], [1.6, 11.1, 14.83], [0.02, 9.51, 14.86], [1.6, 7.94, 14.83], [3.18, 9.53, 14.85], [3.13, 6.39, 16.95], [4.73, 7.96, 16.96], [0.05, 12.64, 16.96], [-1.55, 11.06, 16.96], [-0.04, 9.56, 16.96], [1.56, 11.13, 16.96], [3.21, 9.46, 16.95], [1.62, 7.9, 16.97], [3.13, 3.2, 23.52], [0.03, 3.13, 23.52], [-0.04, 6.36, 23.52], [-3.14, 6.3, 23.52], [-4.76, 7.91, 1.43], [1.57, 4.75, 1.43], [-1.59, 4.74, 1.43], [-1.6, 7.92, 1.43], [3.16, 3.16, 3.01], [-0.01, 3.16, 3.0], [-0.02, 6.32, 3.02], [-3.18, 6.33, 3.01], [-1.6, 4.73, 4.59], [-1.6, 7.91, 4.59], [-4.77, 7.91, 4.59], [1.57, 4.74, 4.59], [-0.02, 6.32, 6.19], [-3.18, 6.32, 6.17], [3.15, 3.15, 6.19], [-0.02, 3.15, 6.17], [-1.61, 4.72, 7.73], [-1.59, 7.87, 7.78], [1.56, 1.56, 7.74], [1.53, 4.75, 7.78], [-0.77, 5.57, 10.14], [-3.22, 6.32, 9.36], [3.16, 3.16, 9.35], [-0.02, 3.12, 9.36], [-1.59, 7.96, 10.87], [1.58, 1.58, 10.87], [1.62, 4.75, 10.87], [6.3, 6.37, 23.52], [3.2, 6.3, 23.52], [3.13, 9.53, 23.52], [0.03, 9.47, 23.52], [-1.59, 11.08, 1.43], [4.74, 7.92, 1.42], [1.58, 7.91, 1.43], [1.57, 11.09, 1.42], [6.32, 6.32, 3.01], [3.16, 6.33, 3.01], [3.16, 9.5, 3.01], [-0.01, 9.49, 3.01], [1.57, 7.9, 4.59], [1.56, 11.08, 4.59], [-1.6, 11.07, 4.59], [4.73, 7.91, 4.59], [3.14, 9.48, 6.19], [-0.02, 9.48, 6.19], [6.32, 6.32, 6.17], [3.14, 6.32, 6.19], [1.57, 7.91, 7.76], [1.56, 11.07, 7.74], [4.73, 4.73, 7.74], [4.73, 7.9, 7.74], [3.19, 9.53, 9.41], [-0.0, 9.47, 9.35], [6.31, 6.31, 9.35], [3.13, 6.34, 9.35], [1.52, 7.86, 10.83], [1.55, 11.08, 10.84], [4.74, 4.74, 10.86], [4.74, 7.89, 10.84]]}, "run_times": ["search for forms and paths on the learned potential PET-MAD, 3 runs (129 to 137 atoms): 25 to 1,897 s each on 16 vCPUs (AMD EPYC).", "r²SCAN relaxations of forms, paths and saddles in the DFT code, 25 runs (127 to 137 atoms): 221 to 11,381 s each on 8 vCPUs (AMD EPYC, Intel Xeon).", "search for forms and paths on the learned potential PET-MAD, 17 runs (127 to 137 atoms): 3 to 5,157 s each on 8 vCPUs (AMD EPYC, Intel Xeon).", "r²SCAN single point, with a search for lower electronic states, in the DFT code, 14 runs (129 to 137 atoms): 33 to 106 s each on one H100.", "PBEsol stresses of the perfect crystal, for its lattice, in the DFT code (1 atoms): 4 s on 16 vCPUs (AMD EPYC).", "PBEsol single point, with a search for lower electronic states, in the DFT code, 9 runs (127 to 137 atoms): 15 to 32 s each on one H100.", "RPBE stresses of the perfect crystal, for its lattice, in the DFT code (1 atoms): 5 s on 16 vCPUs (AMD EPYC).", "RPBE single point, with a search for lower electronic states, in the DFT code, 9 runs (127 to 137 atoms): 15 to 39 s each on one H100.", "r²SCAN single point, with a search for lower electronic states, in the DFT code, 4 runs (127 to 136 atoms): 683 to 835 s each on 16 vCPUs (AMD EPYC, Intel Xeon, Intel Xeon 6975P-C).", "PBEsol single point, with a search for lower electronic states, in the DFT code, 2 runs (128 to 136 atoms): 151 to 633 s each on 16 vCPUs (Intel Xeon).", "RPBE single point, with a search for lower electronic states, in the DFT code, 2 runs (128 to 136 atoms): 161 to 770 s each on 16 vCPUs (AMD EPYC 9755, Intel Xeon).", "r²SCAN relaxations of forms, paths and saddles in the DFT code (129 atoms): 42 s on one H100."]}